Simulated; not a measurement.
{"formula": "La3Hf", "space_group": "I4/mmm", "property": "orbital make-up of the electronic states", "method": {"name": "r²SCAN, with Löwdin's projections of the states", "program": "our DFT code", "known_error": "In our tests on 61 crystals, our DFT code and VASP agreed within 0.05 eV on a centre and 1 point on a share nine times in ten, but another choice of orbitals often changes a share by 10 to 60% of itself, and typically moves a centre by 0.1 eV, or by 0.3 for an early metal's d and 0.7 for a metal's p."}, "notes": ["Our DFT code projects the states on free atoms' orbitals, made orthogonal by Löwdin's method, and our own script averages over energy, so counts and shares are approximate.", "A shell's centre is the mean energy of the middle 80% of its filled states, over all its element's atoms, and its marks are the means around their 10% and 90% points. Its count includes its share of the bonds, so a formally empty shell has one too.", "Energies are from the Fermi level, and states are counted down to −12 eV, or −17 for Hf 5d and La 5d. A shell may have gaps between its marks, so its centre is a mean and needn't be a level. Weight in a distant band can pull a mark far out, and the centre too.", "Densities of states are of both spins, and are converged to about 5%, except beside narrow peaks and in dips. Those at the Fermi level are averaged over about 0.1 eV, so beside a steep edge they take in its tail.", "The rest of the states lies in shells that aren't named, such as most elements' outer s, or in no orbital, as between the atoms. Most metals' empty p shells aren't projected on, so their neighbours' counts and shares take in part of that weight.", "The d shell of La is wide enough to take in part of the neighbours' states, so its weight in the filled states and at the Fermi level can be too high.", "The f shell of La is empty in the free atom, so its count is mixed in from other states, and its weight in the filled states and at the Fermi level depends much on the projection.", "These states are calculated without spin–orbit coupling, which would split Hf 5d."], "values": {"filled_shells": {"Hf 5d": {"electrons_per_atom": 2.5, "centre_eV": -0.88, "lower_mark_eV": -1.6, "upper_mark_eV": -0.2}, "La 5d": {"electrons_per_atom": 2.5, "centre_eV": -1.08, "lower_mark_eV": -2.6, "upper_mark_eV": -0.3}, "La 4f": {"electrons_per_atom": 0.1, "centre_eV": -0.63, "lower_mark_eV": -1.6, "upper_mark_eV": -0.1}}, "states_at_the_fermi_level_per_eV_per_atom": 1.21, "mean_states_per_eV_per_atom_in_ranges_from_the_fermi_level": {"−1.5 to 0 eV": 1.57, "−0.3 to 0 eV": 1.31, "0 to 0.3 eV": 1.36, "0 to 1.5 eV": 1.51}, "shares_at_the_fermi_level_percent": {"La 5d": 51, "Hf 5d": 32, "La 4f": 8, "the rest": 10}, "states_at_the_fermi_level_per_eV_per_atom_of_its_element": {"Hf 5d": 1.53, "La 5d": 0.82, "La 4f": 0.13}}, "structure": {"cell": {"a": 4.993, "c": 10.194}, "sites": [["Hf", "2a", 0, 0, 0], ["La", "2b", 0, 0, 0.5], ["La", "4d", 0, 0.5, 0.25]], "relaxed_in": "r²SCAN", "starting_structure": "a guess, made by putting other elements into a known structure and scaling its cell"}, "ground_state": {"method": "r²SCAN", "program": "our DFT code", "energy_above_hull_meV_per_atom": 212, "magnetic_order": "none"}, "notes_on_the_results": {"notes": ["Within 1.5 eV of the Fermi level the density of states, per eV and atom and averaged over about 0.1 eV, is highest (2.16) at −1.45 eV. Within 1.5 eV of the Fermi level it is lowest (1.20) at −0.05 eV."]}, "run_times": {"this_property": ["Our DFT code, r²SCAN single point with density of states (4 atoms, 8×8×8 k-mesh, 15×15×15 k-mesh for the density of states): 37 s on 4 vCPUs (AMD EPYC)."]}}